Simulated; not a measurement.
{"material": "amorphous Ge₂₁As₁₃Se₆₆", "family": "chalcogenide glasses", "design": {"Ge": 21, "As": 13, "Sb": 0, "Si": 0, "Ga": 0, "chalcogens": {"Se": 100}}, "nominal_atomic_percent": {"Ge": 21, "As": 13, "Se": 66.0}, "method": "One small cell of this glass, which a learned potential quenched from the melt. r²SCAN-D3 in the DFT code relaxed the atoms without spin, in a cell whose volume the potential had set, and HSE06 was run on the result. A gap lies between a cell's highest filled and lowest empty levels at Γ. The gap without tail states leaves about four orbitals per hundred atoms out of each band. The formation energy is from the elements' crystals, with no correction. The quench is many orders of magnitude faster than any real melt's, and the glass has no hydrogen or pores, so a deposited film may be denser or lighter. This composition may crystallise or unmix when it is really melted. In tests r²SCAN-D3 lowered the potential's resting cells by 20 to 75 meV/atom, so the potential's structures are approximate.", "check_against_measurements": "None of these values has been checked against measurements.", "atoms_in_the_cell": {"As": 10, "Ge": 16, "Se": 51}, "shows_crystalline_order": false, "formation_energy_ev_per_atom": -0.134, "r2scan_gap_ev": 1.105, "r2scan_gap_without_tail_states_ev": 1.844, "hse06_gap_ev": 1.601, "hse06_gap_without_tail_states_ev": 2.43, "relaxation": {"converged": true, "steps": 15, "energy_change_ev": -2.006, "largest_force_left_ev_per_angstrom": 0.057}, "structure_from_the_learned_potential": {"cubic_cell_side_angstrom": 13.507, "positions_angstrom": {"As": [[10.845, 1.793, 5.898], [11.108, 8.31, 11.478], [9.138, 5.981, 0.239], [6.408, 11.3, 0.637], [12.481, 4.536, 3.896], [5.773, 11.673, 9.55], [10.998, 1.411, 11.235], [1.491, 12.773, 6.401], [9.845, 3.115, 2.631], [1.47, 5.638, 9.713]], "Ge": [[13.339, 2.465, 1.05], [6.858, 0.439, 6.831], [1.066, 9.957, 4.436], [6.168, 3.963, 1.342], [13.457, 1.13, 8.837], [8.051, 1.043, 10.037], [3.307, 10.914, 12.273], [3.207, 4.431, 12.54], [9.889, 9.573, 1.308], [9.958, 7.277, 7.697], [6.931, 5.727, 6.622], [1.16, 0.455, 12.449], [5.964, 3.376, 4.784], [1.275, 7.795, 12.484], [0.269, 7.164, 6.692], [8.094, 9.104, 6.286]], "Se": [[2.315, 1.515, 6.093], [2.063, 2.123, 8.345], [7.921, 4.735, 4.697], [12.615, 9.09, 3.38], [5.041, 2.977, 13.01], [8.51, 5.515, 8.395], [7.604, 9.71, 1.97], [12.558, 6.927, 12.858], [1.074, 2.963, 12.456], [2.777, 6.406, 0.314], [3.476, 10.952, 9.89], [0.883, 3.335, 2.97], [12.125, 6.727, 8.411], [5.039, 4.269, 6.797], [11.185, 3.322, 0.598], [5.135, 9.586, 13.03], [2.057, 5.79, 7.403], [8.99, 9.315, 8.486], [4.486, 3.954, 3.035], [13.325, 0.099, 0.883], [8.941, 2.676, 11.481], [6.036, 7.914, 6.264], [10.645, 10.37, 12.709], [1.29, 10.071, 13.246], [9.808, 7.722, 5.37], [10.917, 1.107, 3.598], [1.752, 7.99, 10.174], [4.736, 11.94, 2.325], [9.958, 13.172, 9.859], [11.247, 10.917, 2.768], [7.87, 11.12, 5.058], [1.133, 12.295, 4.085], [11.902, 2.799, 9.462], [0.99, 9.455, 6.773], [12.612, 13.468, 6.896], [12.357, 3.644, 6.13], [4.729, 10.165, 3.854], [0.153, 12.938, 10.534], [6.332, 1.044, 4.607], [7.512, 2.298, 8.101], [3.706, 4.923, 10.287], [4.949, 12.763, 7.573], [6.812, 6.215, 0.953], [2.861, 8.827, 3.297], [0.262, 6.524, 4.358], [8.859, 7.46, 11.876], [8.779, 12.533, 6.732], [10.292, 7.286, 1.933], [6.114, 0.062, 11.036], [3.365, 13.219, 12.961], [7.837, 2.238, 1.585]]}}, "structure_relaxed_by_dft": {"cubic_cell_side_angstrom": 13.507, "positions_angstrom": {"As": [[9.959, 2.278, 4.858], [11.177, 8.32, 11.523], [9.035, 5.922, 0.393], [6.585, 11.429, 0.853], [12.455, 4.701, 3.546], [5.707, 11.743, 9.607], [10.851, 1.356, 11.499], [1.475, 12.788, 6.51], [9.678, 3.142, 2.509], [1.633, 5.579, 9.61]], "Ge": [[13.224, 2.667, 0.737], [6.881, 0.464, 6.9], [1.052, 9.896, 4.421], [6.019, 4.151, 1.485], [13.308, 0.98, 8.975], [7.949, 0.933, 10.274], [3.426, 10.947, 12.279], [3.209, 4.298, 12.41], [10.015, 9.559, 1.447], [10.079, 7.295, 7.679], [7.008, 5.927, 6.776], [1.187, 0.338, 12.493], [5.999, 3.622, 4.942], [1.338, 7.759, 12.273], [0.276, 7.057, 6.59], [8.293, 9.201, 6.301]], "Se": [[2.006, 1.607, 6.189], [1.998, 1.859, 8.512], [7.919, 5.029, 4.777], [12.811, 8.969, 3.1], [4.968, 2.976, 13.194], [8.554, 5.684, 8.56], [7.673, 9.555, 1.876], [12.706, 6.836, 12.685], [1.179, 2.805, 12.177], [2.558, 6.171, 0.193], [3.377, 11.192, 9.926], [0.816, 3.418, 2.671], [12.171, 6.337, 8.19], [5.22, 4.392, 7.04], [11.367, 3.705, 13.497], [5.431, 9.865, 12.907], [2.127, 5.754, 7.281], [9.487, 9.519, 8.348], [4.438, 4.262, 3.261], [13.224, 0.288, 0.833], [8.799, 2.598, 11.708], [6.177, 8.144, 6.585], [10.898, 10.276, 12.895], [1.49, 9.927, 13.222], [9.827, 7.606, 5.358], [10.626, 1.005, 2.91], [2.078, 7.907, 10.062], [4.984, 11.96, 2.611], [9.72, 12.921, 10.38], [11.272, 10.817, 3.028], [8.061, 11.178, 5.026], [1.078, 12.253, 4.196], [11.699, 2.585, 9.559], [0.64, 9.401, 6.731], [12.648, 13.147, 7.159], [11.917, 3.505, 5.548], [4.781, 10.176, 4.106], [0.083, 12.804, 10.671], [6.145, 1.252, 4.796], [7.758, 2.16, 8.249], [3.806, 4.667, 10.186], [4.997, 12.688, 7.486], [6.706, 6.353, 0.938], [2.977, 8.844, 3.439], [0.597, 6.324, 4.313], [9.097, 7.168, 11.832], [8.856, 12.666, 6.644], [10.302, 7.24, 1.953], [5.826, 0.211, 11.014], [3.294, 13.115, 13.258], [7.497, 2.341, 1.786]]}}, "run_times": ["a learned potential's quench at 0.5 K/ps in LAMMPS, 4 melts to a run, 4 runs (400 atoms): 4,721 to 5,081 s each on 4 vCPUs (AMD EPYC, Intel Xeon).", "a learned potential's quench of 6 small cells in LAMMPS (80 atoms): 249 s on 4 vCPUs (Intel Xeon).", "r²SCAN-D3 relaxation, 6 runs (77 to 80 atoms): 118 to 371 s each on 16 vCPUs (AMD EPYC, Intel Xeon).", "r²SCAN-D3 single point, 6 runs (77 to 80 atoms): 10 to 36 s each on 16 vCPUs (AMD EPYC, Intel Xeon).", "HSE06 single point, 6 runs (77 to 80 atoms): 26 to 36 s each on 16 vCPUs (AMD EPYC)."]}